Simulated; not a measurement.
{"property": "nucleation of a metal on a surface: a small cluster, flat against heaped", "metal": "Mn", "atoms": 5, "substrate": "bare RuO₂(110)", "series": ["Mn clusters on bare RuO₂(110), by the number of atoms", "Clusters of 5 atoms on bare RuO₂(110), by the metal", "Clusters of 5 Mn atoms, by the substrate"], "slab": "The slab was cut from the bulk crystal, with 3 trilayers. The lowest is held at the bulk's places. Its cell has 108 atoms. This slab's lowest state is magnetic in r²SCAN+rVV10, and more weakly so in RPBE, which wasn't checked against a measurement.", "method": "Plane-wave PAW DFT, with a dipole correction, a 3×3 k-mesh and 0.15 eV of Gaussian smearing, from which the energies are extrapolated to none. PBEsol (cutoff 510 eV) chose the structures. r²SCAN+rVV10 (570 eV) and RPBE (510 eV) relaxed those again wherever they give a value, with no wider search. All are on r²SCAN+rVV10's lattice. In the DFT code each final energy had a search for lower electronic states with collinear spins, which doesn't try every magnetic order. There is no spin–orbit, zero-point or thermal term, and no vibrations were calculated. The free atom is in each method's lowest state, which needn't be the real atom's.", "search": "The learned potentials PET-MAD-S v1.6.0 and PET-OMat-S v1.0.0 (with D3) and a third one relaxed 490 random, grown and altered starts, and any that split or came within 4.3 Å of its periodic image was dropped. PBEsol at 450 eV on a 2×2 k-mesh shifted off Γ began to relax 26 of their low structures, and went on with 9, of which 5 had the full settings. A potential also chose some of the relaxations' steps, but every structure here ends on DFT's own forces (at most 0.06 eV/Å, or 0.08 in the other relaxed methods).", "definitions": "A cluster is heaped if an atom sits on top of others, or stands over 1.2 Å above one and clearly further from the slab, so an upright one counts. Any other is called flat, and can be tilted, puckered or even three-dimensional. Either may be a saddle. One under which a bond of the slab has parted counts apart, as reacted. Reactions, alloying and defects weren't searched for. But for their difference, the energies are of the lower of flat and heaped, and a positive binding is a gain.", "known_errors": "This method missed our own marks against measurements. In r²SCAN+rVV10, dimers' binding on metals had a median error of 47% (0.09 eV; always guessing the measured median gives 34%), too strong in 6 of 14, with the right sign in 10 of 11 changes over 0.1 eV. Lone atoms' binding, nearly all on metals, had a median error of 26% (0.53 eV; always guessing the measured median gives 15%), too strong in 21 of 26, with the right sign in 48 of 62 changes over 0.1 eV. Whether the flat cluster of six is the lower gave the observed wetting in 50 of 59 pairs, and wrongly said 'wets' in 9 and 'does not wet' in 0, while guessing that metals alone are wetted gets 50. No nitride, silica or passivated face was among these. A search of twice the effort from another seed, on 25 random pairs of this sort, ended over 0.1 eV lower for 8 of 129 structures and as much higher for 1 (by at most 1.2 eV, or 11% of that one's binding against free atoms). It found 6 forms that the first hadn't, and missed 3. With a denser mesh (and a metal one layer thicker) or a wider sheet, the binding per atom of 12 clusters of four against free atoms moved by at most 0.09 eV (2%). Heaped less flat moved by at most 0.11 eV (10% of its mean size), but for one case whose new search missed the lowest heap, by 2.0 eV.", "doubts": ["Some of these results are doubtful; see the notes after them."], "energies_eV": {"heaped less flat, for the whole cluster (positive if flat is lower)": {"PBEsol": 0.64, "r²SCAN+rVV10": 1.34}, "binding per atom, against lone adatoms": {"PBEsol": 0.17, "r²SCAN+rVV10": -0.03}, "binding of the last atom, against a lone adatom": {"PBEsol": 0.25, "r²SCAN+rVV10": -0.11}, "binding per atom, against free atoms": {"PBEsol": 4.14, "r²SCAN+rVV10": 3.88}, "binding against two clusters, of 3 and 2 atoms": {"PBEsol": 0.26}}, "agreement_on_the_sign": {"heaped less flat, for the whole cluster (positive if flat is lower)": "all 2 methods agree", "binding per atom, against lone adatoms": "too close to tell, as a value is within 0.04 eV of zero"}, "changes_of_form": ["In RPBE the flat cluster reacted with the surface."], "reacted_over_the_lowest_intact_in_PBEsol_eV": -0.78, "structures_in_PBEsol": {"surface_cell_ang": [[11.25, 0.0], [-4.16, 10.45]], "flat": {"shape": "planar", "raised_atoms": 0, "distances_between_neighbours_ang": [2.51, 2.82, 2.84, 2.97, 3.22], "each_atom's_nearest_in_the_slab_ang": ["O 1.79, O 1.81", "O 1.94, O 1.96, O 1.96", "O 1.93, O 2.01, O 2.06", "O 1.80, O 1.97", "O 1.95, O 1.99, O 2.04"], "heights_over_the_clean_slab's_highest_atom_but_H_ang": [0.41, 0.54, 0.55, 0.61, 0.53], "largest_move_of_a_slab_atom_but_H_ang": 0.99, "bader_charge_e": 4.64, "atoms'_Hirshfeld_moments_muB": [2.4, -3.6, -3.7, -3.6, 3.7], "moment_of_the_cell_muB": -1.1, "work_function_eV": 4.38, "binding_within_the_cluster_lifted_off_and_frozen_eV": 4.76, "binding_of_that_frozen_cluster_to_the_slab_eV": 15.93, "distance_to_its_periodic_image_ang": 5.2, "atoms_from_its_middle_ang": ["Mn 0.13 1.14 -0.12", "Mn 2.63 -0.45 0.01", "Mn -1.86 -0.86 0.02", "Mn -1.72 2.82 0.08", "Mn 0.83 -2.65 0.00"], "nearest_slab_atoms_ang": ["O 1.89 1.37 0.07", "O -0.41 3.98 -0.35", "O -0.28 1.35 -1.86", "O -1.67 -0.69 -1.89", "O 2.29 -0.39 -1.90", "O 0.91 -2.44 -1.93", "O 4.44 0.17 -0.39", "O -2.93 3.14 -1.44", "O 1.16 -4.57 -0.41", "O -1.20 -2.75 -0.22", "O -3.83 -1.25 -0.43", "Ru 0.33 -0.58 -1.87", "Ru -2.79 -2.32 -1.74", "Ru -2.28 1.19 -1.69", "Ru -0.26 -4.04 -1.73", "Ru 3.35 1.26 -1.68", "Ru 0.82 3.02 -1.71", "Ru 2.94 -2.30 -1.78", "Ru -1.78 4.81 -1.62", "O 4.88 -2.15 -1.60", "O -0.53 3.87 -2.85"]}, "heaped": {"shape": "three-dimensional", "raised_atoms": 1, "distances_between_neighbours_ang": [2.32, 2.39, 2.44, 2.57, 2.59, 2.61, 2.62, 3.01], "each_atom's_nearest_in_the_slab_ang": ["Ru 3.33", "O 1.83, O 2.01", "O 1.87, O 1.89", "O 1.82, O 1.84", "O 1.81, O 1.98"], "heights_over_the_clean_slab's_highest_atom_but_H_ang": [2.04, 0.68, 0.41, 0.4, 0.61], "largest_move_of_a_slab_atom_but_H_ang": 0.36, "bader_charge_e": 3.14, "atoms'_Hirshfeld_moments_muB": [3.5, -3.3, -2.4, 2.5, -3.0], "moment_of_the_cell_muB": 0.7, "work_function_eV": 4.33, "binding_within_the_cluster_lifted_off_and_frozen_eV": 7.4, "binding_of_that_frozen_cluster_to_the_slab_eV": 12.64, "distance_to_its_periodic_image_ang": 7.5, "atoms_from_its_middle_ang": ["Mn 0.07 0.12 1.22", "Mn -1.85 -0.53 -0.15", "Mn 1.70 0.31 -0.42", "Mn 0.31 -1.90 -0.43", "Mn -0.24 2.01 -0.22"], "nearest_slab_atoms_ang": ["O 1.13 3.11 -0.63", "O -0.02 -1.54 -2.18", "O -2.45 -2.18 -0.66", "O 0.29 -3.73 -0.66", "O 1.36 0.49 -2.25", "O 3.45 0.99 -0.67", "O -1.30 2.28 -1.87", "O -2.64 0.27 -1.81", "Ru -0.60 0.36 -2.04", "Ru 2.03 -1.43 -2.16", "Ru -1.20 -3.15 -1.99", "Ru 2.40 2.17 -1.97", "Ru -0.17 3.94 -1.95", "Ru -3.79 -1.38 -1.95", "O -1.48 4.74 -0.82", "O 2.57 -3.27 -1.98", "O 3.93 -1.27 -1.98", "O -5.03 -0.49 -0.82"]}, "reacted": {"shape": "three-dimensional", "distances_between_neighbours_ang": [2.37, 2.47, 2.59, 2.69, 3.17], "each_atom's_nearest_in_the_slab_ang": ["O 1.74, O 1.89", "O 1.91, O 1.94", "O 1.79, O 1.83, O 1.83", "O 1.75, O 1.81, O 1.83", "O 1.76"], "heights_over_the_clean_slab's_highest_atom_but_H_ang": [0.47, 0.56, 0.48, 0.52, 1.28], "slab_bonds_parted": {"O–Ru": 4}, "largest_move_of_a_slab_atom_but_H_ang": 3.23, "bader_charge_e": 4.81, "atoms'_Hirshfeld_moments_muB": [2.0, 3.5, -2.4, 2.3, -3.1], "moment_of_the_cell_muB": 5.7, "work_function_eV": 4.99, "distance_to_its_periodic_image_ang": 6.5, "atoms_from_its_middle_ang": ["Mn -0.41 1.12 -0.19", "Mn -1.27 -1.94 -0.10", "Mn -2.43 2.74 -0.19", "Mn 3.32 -1.17 -0.15", "Mn 0.78 -0.76 0.62"], "nearest_slab_atoms_ang": ["O -1.44 1.84 1.01", "O 2.32 -1.31 1.28", "O 4.98 -0.57 -0.53", "O -2.49 2.30 -1.95", "O 2.69 -1.23 -1.86", "O -2.69 4.52 -0.53", "O 0.11 0.51 -1.91", "O -1.29 -1.51 -1.97", "O -1.01 -3.80 -0.56", "O -3.42 -2.11 -0.59", "Ru -1.24 3.89 -1.89", "Ru 3.77 0.48 -1.86", "Ru -1.93 0.38 -1.92", "Ru -2.39 -3.17 -1.88", "Ru 1.21 2.16 -1.80", "Ru 0.71 -1.42 -1.84", "Ru 3.34 -3.14 -1.85", "Ru -4.48 2.17 -1.88", "O 5.31 -2.99 -1.76", "O -3.85 0.28 -1.74", "O 1.37 -3.27 -1.72", "O -5.06 4.04 -1.77"]}}, "lone_adatom": {"binding_against_the_free_atom_eV": {"PBEsol": 3.97, "r²SCAN+rVV10": 3.91, "RPBE": 3.15}, "in_PBEsol": {"each_atom's_nearest_in_the_slab_ang": ["O 1.84, O 1.84"], "heights_over_the_clean_slab's_highest_atom_but_H_ang": [1.19], "largest_move_of_a_slab_atom_but_H_ang": 0.2, "bader_charge_e": 1.1, "atoms'_Hirshfeld_moments_muB": [-4.3], "moment_of_the_cell_muB": 1.2, "work_function_eV": 4.57}}, "free_atom's_unpaired_electrons": {"PBEsol": 5.0, "r²SCAN+rVV10": 5.0, "RPBE": 5.0}, "clean_slab_in_PBEsol": {"work_function_eV": 5.39}, "other_runs": "Those of the lone adatom, the clean slab and the other references are in this pair's record of two atoms, and each smaller cluster's in its own.", "notes_on_the_results": {"doubts": ["With 3, 4 and 5 Mn a reacted structure lies lower in PBEsol, so the intact ones that the energies use are only metastable.", "The clean slab is magnetic in PBEsol, r²SCAN+rVV10 and RPBE, which may be an artefact, and the energies there include whatever of that magnetism the metal quenches."]}, "run_times": ["relaxations with a learned potential, and not DFT, 4 runs (113 atoms): 2 to 29 s each on one shared H100.", "search for a cluster's structures on the learned potential PET-MAD-S v1.6.0 (113 atoms): 1,389 s on 8 vCPUs (AMD EPYC).", "search for a cluster's structures on the learned potential PET-OMat-S v1.0.0 (113 atoms): 1,314 s on 8 vCPUs (AMD EPYC).", "PBEsol points of a first look at a cluster, in the DFT code, 6 runs (113 atoms): 19 to 26 s each on one H100.", "PBEsol points of a first look at a cluster (first steps chosen on PET-MAD-S v1.6.0, corrected to them), in the DFT code, 15 runs (113 atoms): 33 to 47 s each on one H100.", "PBEsol points of a first look at a cluster (first steps chosen on PET-OMat-S v1.0.0, corrected to them), in the DFT code, 5 runs (113 atoms): 27 to 38 s each on one H100.", "PBEsol points that relax a cluster (first steps chosen on PET-MAD-S v1.6.0, corrected to them), in the DFT code, 6 runs (113 atoms): 45 to 67 s each on one H100.", "PBEsol points that relax a cluster, in the DFT code, 3 runs (113 atoms): 38 to 67 s each on one H100.", "PBEsol points that relax a cluster, with the search for lower states, in the DFT code (113 atoms): 75 s on one H100.", "PBEsol points that relax a cluster, with the search for lower states (first steps chosen on PET-MAD-S v1.6.0, corrected to them), in the DFT code, 4 runs (113 atoms): 79 to 120 s each on one H100.", "r²SCAN+rVV10 points that relax a cluster, with the search for lower states, in the DFT code, 2 runs (113 atoms): 124 to 175 s each on one H100.", "RPBE points that relax a cluster, with the search for lower states, in the DFT code (113 atoms): 106 s on one H100.", "PBEsol single points of a cluster lifted off its slab, with the search for lower states, in the DFT code, 2 runs (5 atoms): 12 to 13 s each on one H100.", "r²SCAN+rVV10 points that relax a cluster, with the search for lower states (first steps chosen on PET-MAD-S v1.6.0, corrected to them), in the DFT code (113 atoms): 194 s on one H100.", "RPBE points that relax a cluster, with the search for lower states (first steps chosen on PET-MAD-S v1.6.0, corrected to them), in the DFT code (113 atoms): 146 s on one H100."]}